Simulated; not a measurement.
{"film": "amorphous In–Ga–Zn oxide (In:Ga:Zn = 10:1:1)", "defect": "one H in an oxygen vacancy", "series": "Single H atoms in oxygen vacancies in amorphous In–Ga–Zn oxide (In:Ga:Zn = 10:1:1), from site to site", "method": "Plane-wave PAW DFT in our DFT code, at the one k-point (¼, ¼, ¼) and at the film's own fixed lattice. r²SCAN found the structures, with the middle of a smooth cutoff at 330 eV in the searches and then at 540 eV. HSE06, DD-PBE0 and HISS are single points at those structures, at 510 eV. DD-PBE0 has 1/ε∞ = 0.25 of exact exchange, by the film's calculated ε∞, and HISS is a double range-separated hybrid. An even number of electrons was relaxed without spin, and then tested for a lower magnetic state in r²SCAN, but in the hybrids only at saddles with a narrow gap. \"HSE06, relaxed\" is no single point, but has each structure converged again in HSE06. At each charge DFT relaxed starting structures about the site, and for a full shell that stayed there a learned potential proposed more. The lowest form at the site was taken, which needn't be the lowest in the cell. Where hops were searched, it then settled, step by step, into any lower minimum that it reaches with its electrons kept, either over less than 0.2 eV or, if that minimum is no hop away, by a way no higher than its lowest hop. Values are for the settled form unless they say otherwise. Only forms with the H on metal were searched, and a hydroxyl beside trapped electrons may lie lower. Further electrons count as the defect's if a metal within 4.2 Å of the H has a good share of them, so their trap may be a new bond beside it. Some starts at −1 moved metals or an O by 1 to 3 Å to make room for one, and how fast such a form arises is unknown. The learned potential followed up only the first round of those starts, and only where that gave a new or lower form. A hop moves an O or H by over 1.5 Å to another site, or changes what an H is bonded to. It keeps any trapped electrons at every minimum and saddle on its way, and in r²SCAN has a barrier back of at least 0.15 eV. Its barrier is r²SCAN's highest saddle over the start, with no zero-point energy or correction for images. Where it has several, those within 0.1 eV of that one were tested too, and some lower ones, as where its prefactor is large. Its rate adds the waiting time over any of them that lengthens the wait by a quarter or more in some method. An untested one may still be the slowest. A rate is along that one way, and counts no time in any minimum but the start. A hop's end may fall further. A single hop may be undone, so these aren't the activation energies of diffusion. Climbing-image nudged elastic bands (NEBs) ran towards the likeliest neighbouring minima. A saddle was sought at each hump, and any that converged was relaxed down both sides, until saddles, or NEBs with no hump, joined the two ends, or a few rounds had run. The lowest hops found are given, with each sort of end in turn. Rates are from harmonic transition-state theory with quantum modes and no thermal expansion, times Skodje and Truhlar's tunnelling factor for a parabolic barrier. A prefactor is one saddle's rate divided by exp(−barrier/kT), so it includes the zero-point energy, which the barrier leaves out. Every method's rate has r²SCAN's prefactor, in which any other mode within 15 cm⁻¹ of zero counts as 15. The modes are the whole cell's, at the lower cutoff. Structures and charges are r²SCAN's. In, Ga and Zn count as bonded to O within 2.65, 2.35 and 2.5 Å, and to H within 2.45, 2.2 and 2.25. A bond to O is broken or made if it passes that by 0.15 Å on both sides. Coordinates are in Å from the O, the vacant site, the H or the middle of two H.", "film's_making": "The film is modelled by 7 cubic, periodic and stoichiometric cells of 177 atoms, with no surface and no hydrogen of their own. A learned potential cooled each from a melt, at 30 K/ps from 1,900 to 700 K, at no pressure. Most compositions were cooled more slowly, but those like this one then tend to crystallise. 1 more of this film's cells was dropped for beginning to crystallise. r²SCAN relaxed the cells to zero pressure, though a cube keeps a shear stress of about 1 GPa, and aged them: it put a vacancy (neutral, and +2) or a proton at each O, or a hydride beside each metal atom, relaxed, undid that and relaxed again, and kept any form that was over 0.04 eV lower with no O–O or metal–metal bond. A wider search can still find lower ones. A sputtered or ALD film isn't made so, and its structure may differ.", "known_errors": "At 34 sites r²SCAN's search was repeated with twice the effort and another seed. Of their 50 lowest barriers, 37 stayed within 0.05 eV. The rest moved by a median of 24%, and three several-fold, mostly as the defect began in another form. At the full cutoff and with opposite finite differences, 12 hops' r²SCAN prefactors moved by 0.08 of a decade (root mean square; 20%), but the harmonic approximation itself wasn't tested. Converged again in cells eight times as large, in r²SCAN at the lower cutoff, 61 barriers moved by 0.10 eV (root mean square; 12% of their mean), and most where the defect rearranges the film widely. Nine more had saddles whose filled level lay over r²SCAN's conduction edge or within 0.3 eV of it, and at least four of those ionised. Even with their electrons kept at the defect, the nine fell by 25% on average (17% in HSE06 at those structures), and two by over 75%. At the same structures, 31 r²SCAN barriers differed in VASP by 0.05 eV (root mean square; 6%). Against the RPA at the same structures, 36 barriers of defects with H were on average 12% lower in r²SCAN, and 7 to 8% in HSE06 and DD-PBE0, while HISS's scattered by 12%. For 24 of bare vacancies, the root mean square difference was 5% in HSE06 and DD-PBE0, 10% in r²SCAN and 14% in HISS.", "lab_check": "We found no measured barrier or rate that is known to be this defect's, so these values are unchecked. Models of films' anneals and transistors' drift that were built on like calculations have missed their tests against measurements.", "cell": {"atoms": "In60 Ga6 Zn6 O105", "side_Å": 13.43, "film's_density_g/cm³": 6.57}, "site": "cell 7, site 128 (In2Ga), an O that was chosen at random, apart from its cell's others", "charges": [{"charge": "+1", "start": {"vacant_O_site_in_the_perfect_film": {"its_metals_(and_how_many_O_each_has)": "Ga at 1.84 Å (4 O), In at 2.13 Å (6 O), In at 2.17 Å (5 O)", "Bader_charge_e": -1.31, "electron's_potential_energy_over_the_mean_at_O_eV": -0.36}, "hydrogen_is": "H on metal", "hydrogen": [{"nearest_O_Å": 2.795, "its_metals": "Ga at 1.63 Å (3 O), In at 2.33 Å (5 O)", "Bader_charge_e": -0.46}]}, "search": "49 relaxations at neighbouring places, 38 NEBs and 41 saddles", "hops": [{"hop": "from H on metal to a hydroxyl", "saddles_on_the_way": 2, "H_moves_Å": [2.13], "film's_change": {"furthest_move": "O by 0.82 Å", "move_over_0.5_Å": "5 O, 6 In and 1 Ga", "bonds_broken": "11 In–O", "bonds_made": "4 In–O"}, "saddle": {"its_unstable_mode_moves_most": "H", "hydrogen": [{"nearest_O_Å": 1.474, "its_metals": "Ga at 1.72 Å (3 O)", "Bader_charge_e": -0.06}], "atoms_within_3.5_Å_of_the_moving_H_xyz": "H 0.00 0.00 0.00; O 0.23 -1.29 -0.67; Ga 0.26 1.66 -0.35; In -1.71 -1.87 -0.49; O 1.25 1.14 -1.95; In 0.87 -1.06 -2.64; In -1.78 1.12 2.34; O -0.80 2.72 -1.49; O 0.89 3.08 0.66", "imaginary_wavenumber_cm⁻¹": 1154}, "end": {"hydrogen_is": "a hydroxyl", "hydrogen": [{"nearest_O_Å": 0.967, "next_O_Å": 2.56, "between_those_O_Å": 2.94, "nearest_O's_metals": "In at 2.10 Å (4 O), In at 2.15 Å (5 O)", "Bader_charge_e": 0.56}], "trapped_electrons": {"in_a_bond_whose_level_is_mixed_with_r²SCAN's_highest_valence_state,_or_lies_under_it": "In with 4 O (and gains 0.59 e), Ga with 3 O (and gains 0.62 e)", "closest_of_those_metals": "In–Ga at 2.84 Å, against 3.31 in the perfect film"}}, "end_over_the_start_eV": {"r²SCAN": 0.02, "HSE06": -0.1, "DD-PBE0": -0.08, "HISS": 0.08, "HSE06, relaxed": -0.13}, "barrier_eV": {"r²SCAN": 1.1, "HSE06": 1.07, "DD-PBE0": 1.09, "HISS": 1.3, "HSE06, relaxed": 1.02}, "barrier's_range_across_methods": {"eV": 0.28, "percent_of_their_mean": 25}, "zero-point_change_eV": -0.07, "rates": {"100 °C": {"prefactor_THz": 2400.0, "log10_of_the_rate_per_second": {"r²SCAN": 0.6, "HSE06": 0.9, "DD-PBE0": 0.7, "HISS": -2.2, "HSE06, relaxed": 1.6}, "range_in_decades": 3.8, "H's_rate_over_D's": 3.0}, "250 °C": {"prefactor_THz": 1000.0, "log10_of_the_rate_per_second": {"r²SCAN": 4.5, "HSE06": 4.7, "DD-PBE0": 4.5, "HISS": 2.5, "HSE06, relaxed": 5.2}, "range_in_decades": 2.7, "H's_rate_over_D's": 2.0}, "400 °C": {"prefactor_THz": 740.0, "log10_of_the_rate_per_second": {"r²SCAN": 6.7, "HSE06": 6.8, "DD-PBE0": 6.7, "HISS": 5.1, "HSE06, relaxed": 7.2}, "range_in_decades": 2.1, "H's_rate_over_D's": 1.7}}}, {"hop": "H moves among the metals", "saddles_on_the_way": 3, "H_moves_Å": [1.93], "film's_change": {"furthest_move": "O by 1.25 Å", "move_over_0.5_Å": "11 O, 2 Ga and 4 In", "bonds_broken": "14 In–O and 1 Zn–O", "bonds_made": "5 In–O and 2 Ga–O"}, "saddle": {"its_unstable_mode_moves_most": "H", "hydrogen": [{"nearest_O_Å": 2.735, "its_metals": "In at 1.97 Å (4 O), Zn at 2.21 Å (3 O)", "Bader_charge_e": -0.47}], "atoms_within_3.5_Å_of_the_moving_H_xyz": "H 0.00 0.00 0.00; In -0.13 -1.96 0.11; Zn -0.76 1.35 -1.57; O -1.64 -1.74 -1.32; O 1.94 -2.22 -0.17; O -2.56 0.92 -1.32; In -0.32 0.70 3.12; O 2.93 0.51 -1.28; O 1.62 2.79 -0.68; Ga 2.83 1.70 0.18; O -0.37 2.55 2.08; O -0.92 -2.68 1.92; Ga -3.17 -0.81 -1.02", "imaginary_wavenumber_cm⁻¹": 224}, "end": {"hydrogen_is": "H on metal", "hydrogen": [{"nearest_O_Å": 2.805, "its_metals": "Zn at 1.62 Å (3 O)", "Bader_charge_e": -0.44}]}, "end_over_the_start_eV": {"r²SCAN": 1.0, "HSE06": 1.1, "DD-PBE0": 1.11, "HISS": 1.34, "HSE06, relaxed": 1.04}, "barrier_eV": {"r²SCAN": 1.17, "HSE06": 1.15, "DD-PBE0": 1.16, "HISS": 1.33, "HSE06, relaxed": 1.1}, "barrier's_range_across_methods": {"eV": 0.23, "percent_of_their_mean": 20}, "zero-point_change_eV": -0.09, "rates": {"100 °C": {"prefactor_THz": 2600.0, "log10_of_the_rate_per_second": {"r²SCAN": -0.4, "HSE06": 0.0, "DD-PBE0": -0.2, "HISS": -2.6, "HSE06, relaxed": 0.6}, "range_in_decades": 3.1, "H's_rate_over_D's": 1.7}, "250 °C": {"prefactor_THz": 1700.0, "log10_of_the_rate_per_second": {"r²SCAN": 3.9, "HSE06": 4.2, "DD-PBE0": 4.1, "HISS": 2.4, "HSE06, relaxed": 4.6}, "range_in_decades": 2.2, "H's_rate_over_D's": 1.4}, "400 °C": {"prefactor_THz": 1400.0, "log10_of_the_rate_per_second": {"r²SCAN": 6.4, "HSE06": 6.6, "DD-PBE0": 6.5, "HISS": 5.2, "HSE06, relaxed": 6.9}, "range_in_decades": 1.7, "H's_rate_over_D's": 1.3}}, "notes": ["In HSE06, DD-PBE0 and HISS there is little or no barrier back, so the end wouldn't last.", "Its prefactor is unusually large, as the modes are much softer at the saddle. The harmonic rate may be too high, or another of its saddles may limit it."]}, {"hop": "from H on metal to a hydroxyl", "saddles_on_the_way": 1, "H_moves_Å": [2.45], "film's_change": {"furthest_move": "In by 0.65 Å", "move_over_0.5_Å": "1 In and 1 O", "bonds_broken": "2 In–O"}, "saddle": {"its_unstable_mode_moves_most": "H", "hydrogen": [{"nearest_O_Å": 1.413, "next_O_Å": 2.84, "between_those_O_Å": 3.69, "nearest_O's_metals": "In at 2.12 Å (5 O), In at 2.20 Å (5 O), In at 2.24 Å (6 O)", "its_metals": "Ga at 1.78 Å (3 O)", "Bader_charge_e": 0.07}], "atoms_within_3.5_Å_of_the_moving_H_xyz": "H 0.00 0.00 0.00; O 1.10 -0.41 0.78; Ga -0.72 1.14 -1.17; In 0.55 0.62 2.64; O -0.33 2.80 -0.34; In 0.79 -2.39 1.47; O 0.13 0.55 -2.87; In 3.09 0.33 0.09; O 2.31 1.79 -1.24; O -0.68 -2.51 -1.84; O -1.24 1.63 2.46; O 2.08 1.93 1.85; In -2.97 0.73 1.56; O -0.26 -1.40 3.15", "imaginary_wavenumber_cm⁻¹": 1250}, "end": {"hydrogen_is": "a hydroxyl", "hydrogen": [{"nearest_O_Å": 0.97, "next_O_Å": 2.99, "between_those_O_Å": 3.18, "nearest_O's_metals": "In at 2.19 Å (5 O), In at 2.30 Å (5 O), In at 2.40 Å (5 O)", "Bader_charge_e": 0.56}], "trapped_electrons": {"of_the_highest_filled_level": "Ga with 3 O has 13% (and gains 0.64 e), In with 4 O has 11% (and gains 0.59 e)", "closest_of_those_metals": "Ga–In at 2.79 Å, against 3.31 in the perfect film"}}, "end_over_the_start_eV": {"r²SCAN": 0.24, "HSE06": 0.26, "DD-PBE0": 0.27, "HISS": 0.5, "HSE06, relaxed": 0.25}, "barrier_eV": {"r²SCAN": 1.41, "HSE06": 1.5, "DD-PBE0": 1.52, "HISS": 1.81, "HSE06, relaxed": 1.49}, "barrier's_range_across_methods": {"eV": 0.4, "percent_of_their_mean": 26}, "zero-point_change_eV": -0.09, "rates": {"100 °C": {"prefactor_THz": 5400.0, "log10_of_the_rate_per_second": {"r²SCAN": -3.3, "HSE06": -4.6, "DD-PBE0": -4.7, "HISS": -8.7, "HSE06, relaxed": -4.4}, "range_in_decades": 5.4, "H's_rate_over_D's": 3.6}, "250 °C": {"prefactor_THz": 1700.0, "log10_of_the_rate_per_second": {"r²SCAN": 1.7, "HSE06": 0.8, "DD-PBE0": 0.6, "HISS": -2.2, "HSE06, relaxed": 0.9}, "range_in_decades": 3.8, "H's_rate_over_D's": 2.1}, "400 °C": {"prefactor_THz": 1100.0, "log10_of_the_rate_per_second": {"r²SCAN": 4.5, "HSE06": 3.8, "DD-PBE0": 3.7, "HISS": 1.5, "HSE06, relaxed": 3.9}, "range_in_decades": 3.0, "H's_rate_over_D's": 1.8}}, "notes": ["Its prefactor is unusually large, as the modes are much softer at the saddle. The harmonic rate may be too high."]}]}], "note_on_the_runs": "A run of rough relaxations has up to four, with the time of all and the steps of the longest.", "run_times": ["rough r²SCAN relaxations of a search, in our DFT code, 15 runs (177 atoms): 297 to 520 s each on 8 vCPUs (AMD EPYC).", "rough r²SCAN bands, with their saddles and descents, in our DFT code, 38 runs (177 atoms): 110 to 2,781 s each on 8 vCPUs (AMD EPYC, Intel Xeon).", "r²SCAN saddle search and single point, in our DFT code, 3 runs (177 atoms): 367 to 419 s each on 8 vCPUs (AMD EPYC, Intel Xeon).", "single points in HSE06, DD-PBE0, HISS, with the search for lower states, in our DFT code, 6 runs (177 atoms): 683 to 3,224 s each on 16 vCPUs (AMD EPYC, Intel Xeon).", "HSE06 saddle search and single point, in our DFT code, 3 runs (177 atoms): 990 to 2,669 s each on 16 vCPUs (AMD EPYC, Intel Xeon).", "r²SCAN relaxation and single point, in our DFT code, 3 runs (177 atoms): 331 to 484 s each on 8 vCPUs (AMD EPYC, Intel Xeon).", "HSE06 relaxation and single point, in our DFT code, 3 runs (177 atoms): 462 to 1,403 s each on 16 vCPUs (AMD EPYC, Intel Xeon).", "the whole cell's rough r²SCAN force constants, by finite differences, in our DFT code, 3 runs (177 atoms): 15,944 to 16,650 s each on 4 vCPUs (AMD EPYC).", "the whole cell's rough r²SCAN force constants, by finite differences, in our DFT code (177 atoms): 257 s on one H100."]}